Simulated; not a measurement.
{"material": "Pm-3m SrTiO₃(100) on Fm-3m MgO(100)", "family": "junctions of semiconductors and insulators", "design": {"substrate": "MgO", "film": "SrTiO3", "fit": 1}, "method": "One abrupt interface between two stoichiometric slabs in vacuum, at 0 K, with the film strained to the substrate. Indices are on the axes of each space group's standard setting. Each crystal was relaxed beforehand in r²SCAN+rVV10 in VASP. The learned potential PET-MAD ranked its faces and endings, and with D3 chose the arrangement, and but for magnetic metals and some other magnets set the film's thinning and inner displacements and each slab's far face, which DFT holds as they are. r²SCAN+rVV10 in our DFT code (PAW, 480 eV, dipole correction) relaxed up to 6 Å on each side of the interface, and the same atoms of each slab alone, for up to three pairs of endings. The values are those of the pair with the highest work of separation less the cost of its two cuts, which is the potential's less what the bare slabs gain in DFT. Band edges are those of the unstrained bulk crystals in HSE06, plus any spin–orbit shift from r²SCAN in VASP, lined up by the atoms' potentials in each slab's middle, and followed to the interface along any field there.", "check_against_measurements": {"summary": "The valence offsets were compared with published measurements on 103 pairs, whatever face was measured, and the conduction offsets on 40, many of them derived from measured gaps. They were 0.91 and 0.93 eV off (root mean square). Half of the valence offsets were within 0.38 eV, but 19 missed by over 1 eV, and the worst by 3.9 eV. Sorted afterwards, those with a face that is said to be made neutral by a partly filled plane, or with a warning of a field, did no better than predicting no change, and those with a gap of over 6 eV were about 1.2 eV off. The work and the dipole are unchecked. About a fifth of the library was added after this comparison: most of its magnets, ordered alloys and semimetals, every crystal of over 24 atoms, and those with Pr, Nd or a noble gas.", "properties": {"valence offset": {"bar": "missed, with a mean error in a change of 0.92 eV, against a bar of 0.35 and 1.76 for predicting no change", "least_change_taken_as_resolved": "0.95 eV"}, "conduction offset": {"bar": "missed, with a mean error in a change of 0.70 eV, against a bar of 0.35 and 1.42 for predicting no change", "least_change_taken_as_resolved": "0.95 eV"}}}, "known_limit": "Our DFT code often warns that a k-mesh, which is shifted off Γ, lacks the crystal's symmetry. For 107 bulk crystals with that warning, the HSE06 gaps were within 0.1 eV of VASP's. Its effect on the slabs is untested.", "warnings": ["Nothing tests how far the two crystals would react in time, or whether this interface could be grown. Other faces, endings or oxygen contents can give very different values."], "caution": "Some of these results are doubtful; see the notes after them.", "substrate": {"formula": "MgO", "space_group": "Fm-3m", "lattice_lengths_A": [4.185, 4.185, 4.185], "face": "(100)", "cells_in_the_ending": 1, "outer_planes_before_relaxing": "MgO, MgO at 2.1 Å", "on_the_relaxed_bare_face": "each element's outermost atom lies at a depth of 0.0 Å for O and 0.0 Å for Mg", "hse06_gap_eV": 6.69, "r2scan_rvv10_gap_without_spin_orbit_coupling_eV": 5.78, "spin_orbit_coupling_included": false, "bare_ionisation_energy_eV": 6.3, "bare_electron_affinity_eV": -0.39}, "film": {"formula": "SrTiO3", "space_group": "Pm-3m", "lattice_lengths_A": [3.902, 3.902, 3.902], "face": "(100)", "cells_in_the_ending": 1, "outer_planes_before_relaxing": "TiO₂, SrO at 2.0 Å", "on_the_relaxed_bare_face": "each element's outermost atom lies at a depth of 0.0 Å for O, 0.1 Å for Ti and 1.9 Å for Sr", "note": "The lattice lengths are the unstrained crystal's, and the bare levels the strained film's.", "hse06_gap_eV": 3.34, "r2scan_rvv10_gap_without_spin_orbit_coupling_eV": 2.27, "spin_orbit_coupling_included": true, "bare_ionisation_energy_eV": 7.13, "bare_electron_affinity_eV": 3.79}, "fit": "5 cells of SrTiO₃(100) on 8 of MgO(100), with [02-1] along [001], in 70.0 Å² and 269 atoms; the film is strained by −4.1% and −4.1% in the plane and +3.0% along its normal", "values": {"valence_offset_eV": -0.43, "conduction_offset_eV": -3.78, "work_of_separation_J_per_m2": 0.75, "shortest_distance_across_A": 1.93, "interface_dipole_eV": 0.41, "alignment": "staggered (type II), with the lower conduction edge in SrTiO₃ and the higher valence edge in MgO"}, "standard_errors": {}, "definitions": {"valence_offset_eV": "The film's valence edge less the substrate's.", "conduction_offset_eV": "The film's conduction edge less the substrate's.", "work_of_separation_J_per_m2": "The energy to part the interface into two relaxed slabs, with the film still strained.", "shortest_distance_across_A": "The shortest distance between an atom of the substrate and one of the film.", "interface_dipole_eV": "How far joining raises the film's levels against the substrate's, from where a common vacuum level puts them."}, "search": ["the learned potential PET-MAD, with D3's dispersion, relaxed 32 placings of 2 pairs of endings, and has a work of separation of 1.05 J/m² for this one", "MgO ends, before relaxing and in one cell of its face, in MgO, MgO at 2.1 Å", "SrTiO₃ ends, before relaxing and in one cell of its face, in TiO₂, SrO at 2.0 Å"], "other_endings": ["in the same DFT with SrTiO₃ ending in SrO, TiO₂ at 2.0 Å, which ranks 0.18 J/m² behind: valence offset +0.94 eV, conduction offset −2.42 eV, dipole −0.93 eV and work of separation 0.56 J/m², with a bare ionisation energy of 4.43 eV for SrTiO₃ and O–Mg nearest across (its joined cell's furthest atom, of Mg, moved 0.45 Å; less sure, for a field in a slab and states deep in a bare slab's gap)"], "bonding": "shortest distance across 1.93 Å (Ti–O, the film's atom first); contacts within 1.17 times their covalent radii and 0.7 Å of both atoms' shortest: Ti–O 1.4 per nm² at 1.93 Å, O–Mg 4.3 per nm² at 2.32–2.41 Å, Ti–Mg 5.7 per nm² at 2.99–3.02 Å", "structure": {"cell_A": [[5.918, 5.918, 0.0], [-5.918, 5.918, 0.0], [0.0, 0.0, 50.4]], "symbols": "Mg O Mg O Mg O Mg O Mg O Mg O Mg O Mg O Mg O Mg O Mg O Mg O Mg O Mg O Mg O Mg O Mg O Mg O Mg O Mg O Mg O Mg O Mg O Mg O Mg O Mg O Mg O Mg O Mg O Mg O Mg O Mg O Mg O Mg O Mg O Mg O Mg O Mg O Mg O Mg O Mg O Mg O Mg O Mg O Mg O Mg O Mg O Mg O Mg O Mg O Mg O Mg O Mg O Mg O Mg O Mg O Mg O Mg O Mg O Mg O Mg O Mg O Mg O Mg O Mg O Mg O Mg O Mg O Mg O Mg O Mg O Mg O Sr O Ti O O Sr O Ti O O Sr O Ti O O Sr O Ti O O Sr O Ti O O Sr O Ti O O Sr O Ti O O Sr O Ti O O Sr O Ti O O Sr O Ti O O Sr O Ti O O Sr O Ti O O Sr O Ti O O Sr O Ti O O Sr O Ti O O Sr O Ti O O Sr O Ti O O Sr O Ti O O Sr O Ti O O Sr O Ti O O Sr O Ti O O Sr O Ti O O Sr O Ti O O Sr O Ti O O Sr O Ti O O", "substrate_atoms": 144, "positions_from_the_learned_potential_A": [[2.96, 8.88, 6.54], [-1.48, 4.44, 6.53], [-1.48, 4.44, 8.63], [2.96, 8.88, 8.65], [-0.0, 5.92, 10.73], [-1.48, 4.44, 10.74], [-1.48, 4.44, 12.83], [-2.96, 5.92, 12.83], [-2.96, 2.96, 14.92], [-1.48, 4.44, 14.92], [-1.48, 4.44, 17.01], [-0.0, 2.96, 17.01], [-2.95, 2.95, 19.12], [-1.47, 4.44, 19.08], [-1.45, 4.46, 21.2], [-2.94, 2.96, 21.15], [-2.93, 3.07, 23.26], [-1.51, 4.49, 23.21], [-2.96, 5.92, 6.54], [-1.48, 7.4, 6.53], [-1.48, 7.4, 8.63], [-2.96, 5.92, 8.65], [-0.0, 8.88, 10.73], [-1.48, 7.4, 10.74], [-1.48, 7.4, 12.83], [2.96, 2.96, 12.83], [-2.96, 5.92, 14.92], [-1.48, 7.4, 14.92], [-1.48, 7.4, 17.01], [-0.0, 5.92, 17.01], [-2.95, 5.93, 19.11], [-1.48, 7.4, 19.08], [-1.47, 7.41, 21.24], [-2.96, 5.94, 21.13], [-3.05, 5.94, 23.19], [-1.49, 7.4, 23.31], [5.92, 5.92, 6.54], [1.48, 1.48, 6.53], [1.48, 1.48, 8.63], [5.92, 5.92, 8.65], [2.96, 2.96, 10.73], [1.48, 1.48, 10.74], [1.48, 1.48, 12.83], [0.0, 2.96, 12.83], [0.0, 0.0, 14.92], [1.48, 1.48, 14.92], [1.48, 1.48, 17.01], [-2.96, 5.92, 17.01], [5.91, 5.92, 19.12], [1.48, 1.49, 19.08], [1.46, 1.51, 21.2], [5.9, 5.91, 21.15], [-0.0, 11.74, 23.22], [1.44, 1.46, 23.22], [-0.0, 2.96, 6.54], [1.48, 4.44, 6.53], [1.48, 4.44, 8.63], [-0.0, 2.96, 8.65], [2.96, 5.92, 10.73], [1.48, 4.44, 10.74], [1.48, 4.44, 12.83], [0.0, 5.92, 12.83], [-0.0, 2.96, 14.92], [1.48, 4.44, 14.92], [1.48, 4.44, 17.01], [2.96, 2.96, 17.01], [0.0, 2.96, 19.13], [1.48, 4.44, 19.09], [1.48, 4.44, 21.26], [0.01, 2.98, 21.2], [-0.04, 2.91, 23.44], [1.45, 4.45, 23.55], [-0.0, 5.92, 6.54], [1.48, 7.4, 6.53], [1.48, 7.4, 8.63], [-0.0, 5.92, 8.65], [2.96, 8.88, 10.73], [1.48, 7.4, 10.74], [1.48, 7.4, 12.83], [0.0, 8.88, 12.83], [-0.0, 5.92, 14.92], [1.48, 7.4, 14.92], [1.48, 7.4, 17.01], [2.96, 5.92, 17.01], [0.01, 5.92, 19.13], [1.49, 7.39, 19.08], [1.51, 7.38, 21.23], [0.03, 5.92, 21.21], [-0.07, 5.96, 23.46], [1.56, 7.43, 23.26], [-0.0, 8.88, 6.54], [1.48, 10.36, 6.53], [1.48, 10.36, 8.63], [-0.0, 8.88, 8.65], [-2.96, 5.92, 10.73], [1.48, 10.36, 10.74], [-4.44, 4.44, 12.83], [-5.92, 5.92, 12.83], [-0.0, 8.88, 14.92], [-4.44, 4.44, 14.92], [-4.44, 4.44, 17.01], [-2.96, 2.96, 17.01], [-0.0, 8.87, 19.12], [1.48, 10.35, 19.07], [1.48, 10.35, 21.15], [0.01, 8.86, 21.16], [0.11, 8.86, 23.28], [-4.44, 4.45, 23.15], [2.96, 2.96, 6.54], [4.44, 4.44, 6.53], [4.44, 4.44, 8.63], [2.96, 2.96, 8.65], [5.92, 5.92, 10.73], [4.44, 4.44, 10.74], [4.44, 4.44, 12.83], [2.96, 5.92, 12.83], [2.96, 2.96, 14.92], [4.44, 4.44, 14.92], [4.44, 4.44, 17.01], [-0.0, 8.88, 17.01], [2.96, 2.96, 19.13], [-1.48, 10.35, 19.08], [-1.5, 10.33, 21.23], [2.94, 2.97, 21.2], [-2.94, 8.83, 23.46], [-1.45, 10.3, 23.27], [2.96, 5.92, 6.54], [4.44, 7.4, 6.53], [4.44, 7.4, 8.63], [2.96, 5.92, 8.65], [-0.0, 2.96, 10.73], [4.44, 7.4, 10.74], [-1.48, 1.48, 12.83], [2.96, 8.88, 12.83], [2.96, 5.92, 14.92], [-1.48, 1.48, 14.92], [4.44, 7.4, 17.01], [5.92, 5.92, 17.01], [2.96, 5.91, 19.14], [4.44, 7.4, 19.09], [4.44, 7.39, 21.24], [2.96, 5.89, 21.21], [3.0, 5.95, 23.49], [-1.46, 1.46, 23.32], [3.71, 5.63, 43.72], [-1.02, 9.18, 43.87], [-1.02, 9.18, 41.91], [-0.43, 10.96, 41.87], [3.12, 3.85, 41.87], [3.71, 5.63, 39.83], [-1.02, 9.18, 39.86], [-1.02, 9.18, 37.87], [-0.43, 10.96, 37.87], [3.12, 3.86, 37.87], [3.71, 5.63, 35.86], [-1.02, 9.18, 35.86], [-1.02, 9.18, 33.85], [-0.43, 10.96, 33.85], [3.12, 3.86, 33.85], [3.71, 5.63, 31.84], [-1.02, 9.18, 31.84], [-1.02, 9.19, 29.9], [-0.42, 10.97, 29.86], [3.12, 3.84, 29.84], [3.66, 5.65, 27.84], [-1.01, 9.34, 27.84], [-1.05, 9.21, 25.99], [-0.45, 11.02, 25.79], [3.07, 3.54, 25.59], [1.34, 10.37, 43.72], [2.53, 8.0, 43.87], [2.53, 8.0, 41.91], [-2.8, 3.85, 41.87], [0.75, 8.59, 41.87], [1.35, 10.37, 39.83], [2.53, 8.0, 39.86], [2.53, 8.0, 37.87], [-2.8, 3.86, 37.87], [0.75, 8.59, 37.87], [1.34, 10.37, 35.86], [2.53, 8.0, 35.86], [2.53, 8.0, 33.85], [-2.8, 3.86, 33.85], [0.75, 8.59, 33.85], [1.34, 10.37, 31.84], [2.53, 8.0, 31.84], [2.51, 8.0, 29.9], [-2.79, 3.84, 29.87], [0.74, 8.58, 29.88], [1.34, 10.39, 27.8], [2.32, 8.03, 27.82], [2.48, 7.98, 25.97], [-2.74, 3.74, 25.66], [0.66, 8.54, 25.65], [-3.39, 8.0, 43.72], [-2.21, 5.63, 43.87], [-2.21, 5.63, 41.91], [-1.61, 7.4, 41.87], [-3.98, 6.22, 41.87], [-3.39, 8.0, 39.83], [-2.21, 5.63, 39.86], [-2.21, 5.63, 37.87], [-1.61, 7.41, 37.87], [-3.98, 6.22, 37.87], [-3.39, 8.0, 35.86], [-2.21, 5.63, 35.86], [-2.21, 5.63, 33.85], [-1.61, 7.41, 33.85], [-3.98, 6.22, 33.85], [-3.39, 8.0, 31.84], [-2.21, 5.63, 31.84], [-2.21, 5.62, 29.91], [-1.62, 7.4, 29.72], [-3.97, 6.22, 29.86], [-3.37, 8.04, 27.83], [-2.21, 5.41, 27.84], [-2.17, 5.64, 26.01], [-1.6, 7.38, 26.28], [-3.9, 6.22, 25.79], [0.16, 6.82, 43.72], [1.34, 4.45, 43.87], [1.34, 4.45, 41.91], [1.94, 6.22, 41.87], [-0.43, 5.04, 41.87], [0.16, 6.82, 39.83], [1.34, 4.45, 39.86], [1.34, 4.45, 37.87], [1.94, 6.22, 37.87], [-0.43, 5.04, 37.87], [0.16, 6.81, 35.86], [1.34, 4.45, 35.86], [1.34, 4.45, 33.85], [1.94, 6.22, 33.85], [-0.43, 5.04, 33.85], [0.16, 6.81, 31.84], [1.34, 4.45, 31.84], [1.35, 4.45, 29.85], [1.96, 6.21, 29.83], [-0.42, 5.06, 29.84], [0.14, 6.77, 27.86], [1.36, 4.44, 27.74], [1.36, 4.46, 25.63], [2.28, 6.12, 25.61], [-0.31, 5.31, 25.59], [-1.02, 3.27, 43.72], [0.16, 0.89, 43.87], [0.16, 0.9, 41.91], [0.75, 2.67, 41.87], [4.3, 7.4, 41.87], [-1.02, 3.26, 39.83], [0.16, 0.9, 39.86], [0.16, 0.9, 37.87], [0.75, 2.67, 37.87], [4.3, 7.41, 37.87], [-1.02, 3.26, 35.86], [0.16, 0.9, 35.86], [0.16, 0.9, 33.85], [0.75, 2.67, 33.85], [4.3, 7.41, 33.85], [-1.02, 3.26, 31.84], [0.16, 0.9, 31.84], [0.17, 0.9, 29.9], [0.74, 2.68, 29.85], [4.3, 7.4, 29.72], [-0.98, 3.25, 27.85], [0.35, 0.92, 27.86], [0.13, 0.95, 26.02], [0.51, 2.75, 25.57], [4.31, 7.41, 26.29]], "relaxed_positions_A": [[2.96, 8.88, 6.54], [-1.48, 4.44, 6.53], [-1.48, 4.44, 8.63], [2.96, 8.88, 8.65], [-0.0, 5.92, 10.73], [-1.48, 4.44, 10.74], [-1.48, 4.44, 12.83], [-2.96, 5.92, 12.83], [-2.96, 2.96, 14.92], [-1.48, 4.44, 14.92], [-1.48, 4.44, 17.01], [0.0, 2.96, 17.01], [-2.95, 2.96, 19.11], [-1.47, 4.44, 19.11], [-1.46, 4.46, 21.21], [-2.94, 2.96, 21.18], [-2.94, 3.07, 23.25], [-1.51, 4.49, 23.27], [-2.96, 5.92, 6.54], [-1.48, 7.4, 6.53], [-1.48, 7.4, 8.63], [-2.96, 5.92, 8.65], [-0.0, 8.88, 10.73], [-1.48, 7.4, 10.74], [-1.48, 7.4, 12.83], [2.96, 2.96, 12.83], [-2.96, 5.92, 14.92], [-1.48, 7.4, 14.92], [-1.48, 7.4, 17.01], [0.0, 5.92, 17.01], [-2.96, 5.93, 19.1], [-1.48, 7.4, 19.11], [-1.48, 7.4, 21.23], [-2.96, 5.94, 21.16], [-3.05, 5.93, 23.2], [-1.49, 7.4, 23.35], [5.92, 5.92, 6.54], [1.48, 1.48, 6.53], [1.48, 1.48, 8.63], [5.92, 5.92, 8.65], [2.96, 2.96, 10.73], [1.48, 1.48, 10.74], [1.48, 1.48, 12.83], [0.0, 2.96, 12.83], [0.0, 0.0, 14.92], [1.48, 1.48, 14.92], [1.48, 1.48, 17.01], [-2.96, 5.92, 17.01], [5.91, 5.92, 19.11], [1.47, 1.49, 19.11], [1.46, 1.5, 21.21], [5.89, 5.91, 21.17], [-0.0, 11.75, 23.22], [1.43, 1.46, 23.27], [-0.0, 2.96, 6.54], [1.48, 4.44, 6.53], [1.48, 4.44, 8.63], [-0.0, 2.96, 8.65], [2.96, 5.92, 10.73], [1.48, 4.44, 10.74], [1.48, 4.44, 12.83], [0.0, 5.92, 12.83], [0.0, 2.96, 14.92], [1.48, 4.44, 14.92], [1.48, 4.44, 17.01], [2.96, 2.96, 17.01], [-0.0, 2.96, 19.11], [1.48, 4.44, 19.12], [1.47, 4.44, 21.2], [0.01, 2.99, 21.24], [-0.06, 2.9, 23.43], [1.44, 4.46, 23.64], [-0.0, 5.92, 6.54], [1.48, 7.4, 6.53], [1.48, 7.4, 8.63], [-0.0, 5.92, 8.65], [2.96, 8.88, 10.73], [1.48, 7.4, 10.74], [1.48, 7.4, 12.83], [0.0, 8.88, 12.83], [0.0, 5.92, 14.92], [1.48, 7.4, 14.92], [1.48, 7.4, 17.01], [2.96, 5.92, 17.01], [0.0, 5.92, 19.12], [1.49, 7.39, 19.11], [1.5, 7.38, 21.23], [0.03, 5.92, 21.26], [-0.08, 5.97, 23.43], [1.56, 7.43, 23.32], [-0.0, 8.88, 6.54], [1.48, 10.36, 6.53], [1.48, 10.36, 8.63], [-0.0, 8.88, 8.65], [-2.96, 5.92, 10.73], [1.48, 10.36, 10.74], [-4.44, 4.44, 12.83], [-5.92, 5.92, 12.83], [0.0, 8.88, 14.92], [-4.44, 4.44, 14.92], [-4.44, 4.44, 17.01], [-2.96, 2.96, 17.01], [-0.0, 8.87, 19.11], [1.48, 10.35, 19.1], [1.48, 10.35, 21.15], [0.0, 8.86, 21.19], [0.1, 8.87, 23.28], [-4.44, 4.45, 23.18], [2.96, 2.96, 6.54], [4.44, 4.44, 6.53], [4.44, 4.44, 8.63], [2.96, 2.96, 8.65], [5.92, 5.92, 10.73], [4.44, 4.44, 10.74], [4.44, 4.44, 12.83], [2.96, 5.92, 12.83], [2.96, 2.96, 14.92], [4.44, 4.44, 14.92], [4.44, 4.44, 17.01], [0.0, 8.88, 17.01], [2.96, 2.96, 19.11], [-1.49, 10.35, 19.11], [-1.5, 10.33, 21.23], [2.93, 2.97, 21.25], [-2.93, 8.82, 23.44], [-1.46, 10.29, 23.32], [2.96, 5.92, 6.54], [4.44, 7.4, 6.53], [4.44, 7.4, 8.63], [2.96, 5.92, 8.65], [-0.0, 2.96, 10.73], [4.44, 7.4, 10.74], [-1.48, 1.48, 12.83], [2.96, 8.88, 12.83], [2.96, 5.92, 14.92], [-1.48, 1.48, 14.92], [4.44, 7.4, 17.01], [5.92, 5.92, 17.01], [2.96, 5.91, 19.12], [4.44, 7.4, 19.11], [4.44, 7.4, 21.23], [2.95, 5.89, 21.26], [3.02, 5.97, 23.44], [-1.46, 1.46, 23.35], [3.72, 5.63, 43.79], [-1.01, 9.18, 43.94], [-1.01, 9.18, 41.97], [-0.42, 10.95, 41.94], [3.13, 3.85, 41.94], [3.72, 5.63, 39.9], [-1.01, 9.18, 39.92], [-1.01, 9.18, 37.93], [-0.42, 10.95, 37.93], [3.13, 3.85, 37.93], [3.72, 5.63, 35.93], [-1.01, 9.18, 35.93], [-1.01, 9.18, 33.92], [-0.42, 10.95, 33.92], [3.13, 3.85, 33.92], [3.72, 5.63, 31.91], [-1.01, 9.18, 31.91], [-1.01, 9.19, 29.93], [-0.42, 10.97, 29.93], [3.13, 3.83, 29.95], [3.68, 5.63, 27.87], [-1.0, 9.34, 27.9], [-1.04, 9.19, 26.03], [-0.45, 11.02, 25.88], [3.06, 3.58, 25.69], [1.35, 10.37, 43.79], [2.54, 7.99, 43.94], [2.54, 8.0, 41.97], [-2.79, 3.85, 41.94], [0.76, 8.58, 41.94], [1.35, 10.36, 39.9], [2.54, 7.99, 39.92], [2.54, 7.99, 37.93], [-2.79, 3.85, 37.93], [0.76, 8.59, 37.93], [1.35, 10.36, 35.93], [2.54, 7.99, 35.93], [2.54, 7.99, 33.92], [-2.79, 3.85, 33.92], [0.76, 8.59, 33.92], [1.35, 10.36, 31.91], [2.54, 7.99, 31.91], [2.52, 8.0, 29.94], [-2.79, 3.84, 29.95], [0.75, 8.58, 29.95], [1.34, 10.38, 27.83], [2.34, 8.04, 27.89], [2.52, 7.97, 26.02], [-2.75, 3.78, 25.76], [0.69, 8.55, 25.75], [-3.38, 8.0, 43.79], [-2.2, 5.63, 43.94], [-2.2, 5.63, 41.97], [-1.6, 7.4, 41.94], [-3.97, 6.22, 41.94], [-3.38, 8.0, 39.9], [-2.2, 5.63, 39.92], [-2.2, 5.63, 37.93], [-1.6, 7.4, 37.93], [-3.97, 6.22, 37.93], [-3.38, 7.99, 35.93], [-2.2, 5.63, 35.93], [-2.2, 5.63, 33.92], [-1.6, 7.4, 33.92], [-3.97, 6.22, 33.92], [-3.38, 7.99, 31.91], [-2.2, 5.63, 31.91], [-2.19, 5.61, 29.94], [-1.6, 7.4, 29.77], [-3.96, 6.22, 29.93], [-3.37, 8.03, 27.86], [-2.2, 5.43, 27.9], [-2.16, 5.62, 26.05], [-1.59, 7.39, 26.31], [-3.91, 6.24, 25.87], [0.17, 6.81, 43.79], [1.35, 4.44, 43.94], [1.35, 4.44, 41.97], [1.95, 6.22, 41.94], [-0.42, 5.03, 41.94], [0.17, 6.81, 39.9], [1.35, 4.44, 39.92], [1.35, 4.44, 37.93], [1.95, 6.22, 37.93], [-0.42, 5.04, 37.93], [0.17, 6.81, 35.93], [1.35, 4.44, 35.93], [1.35, 4.44, 33.92], [1.95, 6.22, 33.92], [-0.42, 5.04, 33.92], [0.17, 6.81, 31.91], [1.35, 4.44, 31.91], [1.36, 4.44, 29.83], [1.97, 6.22, 29.92], [-0.41, 5.06, 29.94], [0.18, 6.75, 27.86], [1.36, 4.42, 27.9], [1.37, 4.44, 25.57], [2.2, 6.12, 25.76], [-0.32, 5.27, 25.72], [-1.01, 3.26, 43.79], [0.17, 0.89, 43.94], [0.17, 0.89, 41.97], [0.76, 2.67, 41.94], [4.31, 7.4, 41.94], [-1.01, 3.26, 39.9], [0.17, 0.89, 39.92], [0.17, 0.89, 37.93], [0.76, 2.67, 37.93], [4.31, 7.4, 37.93], [-1.01, 3.26, 35.93], [0.17, 0.89, 35.93], [0.17, 0.89, 33.92], [0.76, 2.67, 33.92], [4.31, 7.4, 33.92], [-1.01, 3.26, 31.91], [0.17, 0.89, 31.91], [0.18, 0.9, 29.94], [0.74, 2.67, 29.96], [4.31, 7.4, 29.77], [-0.96, 3.26, 27.85], [0.34, 0.92, 27.91], [0.16, 0.93, 26.05], [0.52, 2.74, 25.67], [4.3, 7.41, 26.31]], "largest_force_eV_per_A": 0.031}, "notes_on_the_results": {"warnings": ["The slab of SrTiO₃ carries a field, by which its levels are put 0.19 eV higher at the interface than in its middle. The values are less sure for that.", "In the slab of SrTiO₃, the elements' potentials have shifted from the bulk's by amounts that differ by 0.49 eV, and their mean places its edges.", "Alone, the slab of SrTiO₃ has states deep in its gap, as a face that isn't fully reconstructed does. Its bare levels, the dipole and the work may therefore be far from a real surface's, and so may the line-up where the crystals hardly bond."]}, "run_times": ["structure search with the learned potential PET-MAD and D3 (269 atoms): 478 s on 16 vCPUs (Intel Xeon).", "r²SCAN+rVV10 potentials and edges of a bulk crystal in our DFT code, 2 runs (2 to 5 atoms): 4 to 6 s each on 16 vCPUs (AMD EPYC, Intel Xeon).", "HSE06 band edges of a bulk crystal in our DFT code, 2 runs (2 to 5 atoms): 4 to 5 s each on 16 vCPUs (AMD EPYC, Intel Xeon).", "r²SCAN+rVV10 relaxation of a slab in our DFT code, 5 runs (125 to 269 atoms): 43 to 1,017 s each on 16 vCPUs (AMD EPYC).", "r²SCAN+rVV10 single point of a slab in our DFT code, 2 runs (269 atoms): 394 to 423 s each on 60 vCPUs (Intel Xeon).", "r²SCAN+rVV10 single point of a slab in our DFT code, 3 runs (125 to 144 atoms): 60 to 156 s each on 16 vCPUs (AMD EPYC, Intel Xeon)."]}